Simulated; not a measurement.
{"reaction": "MoI4 + NH3 → MoH(NH2)I4", "what": "Oxidative addition in the gas: the metal inserts into the N–H bond of NH3.", "about": "One reaction of two uncharged molecules in the gas. The first is a precursor for atomic layer or chemical vapour deposition, a fragment of one or the product of its earlier exchanges, and the other a co-reactant, etchant, by-product or radical that it may meet. Such reactions run where doses overlap, and are only analogues of those on a surface. The reaction was listed by rule, so the same pair may react faster in another way, and its molecules may never have been made. Each is taken as a monomer, though some, such as BH3 and many of Al's, dimerise. Formulas show which atoms are joined, and no multiple bonds.", "method": {"program": "PySCF 2.15.1, in Gaussian basis sets with density fitting. Elements beyond Kr have scalar-relativistic core potentials, and lighter ones no relativity.", "search": "The learned potential OrbMol-v2 searched each molecule's shapes, conformers and spins. It sought the path from random guesses with the bonds half made, and by drawing the free molecules together, and followed each saddle down on both sides. Isomers of one complex are taken to interconvert freely.", "structures": "The lowest few forms of each molecule and the lowest path's saddles were relaxed in ωB97X-D3(BJ), in def2-TZVP with def2-SVP on C and H. So were that path's intermediates, and the reactants' complex and the deepest one where the potential binds them by over 34 kJ/mol, in one whole spin. That functional also gave the harmonic vibrations (by finite differences), the dipoles, the Mayer bond orders and the Hirshfeld charges, whose free atoms are spherical, spin-restricted Hartree–Fock ones.", "energies": "Single points on those structures in def2-TZVPD, with no counterpoise correction. ωB97M-V is the main method, and each molecule has the spin that is lowest in it. Open shells are unrestricted, and so is a singlet saddle, pair's complex or molecule with a partly filled d shell, where ωB97X-D3(BJ) finds that lower. Those states were tested for stability only in that functional, from which the others start. The d⁰ molecules of Cr, Ru and Os were tested too, unless a doubt says otherwise, but are taken as open shells only where all four functionals prefer that by 8 kJ/mol or more, since exact exchange favours it. Other singlet molecules are restricted and untested. r²SCAN has no exact exchange, and usually puts barriers too low. Spin–orbit coupling is left out, but for the levels of free O, OH and halogen atoms, which are from separate first-order PBE0 runs in our DFT code.", "CCSD(T)": "On restricted Hartree–Fock orbitals with a frozen core, in def2-TZVPP, plus MP2's change on going to def2-QZVPP. It isn't extrapolated to a complete basis. Transition metals' outer s and p shells, and the d shells of Ga to Br and In to I, are correlated in these valence bases with no counterpoise correction, which overbinds their saddles and complexes (by up to 26 kJ/mol, or 39%, in a few tests in MP2).", "thermal_terms": "Ideal gases at 1 bar, of rigid rotors with unscaled harmonic vibrations, each in one conformer. The entropy of modes under about 100 cm⁻¹ is damped by Grimme's formula. All the methods share these terms.", "rates": "Transition-state theory from the free reactants over each saddle, with Eckart's tunnelling. That is in series with their meeting, as hard spheres 5 Å across, and with the products' parting, by detailed balance with such a meeting (or for a single product, with its falling apart at kT/h). They're forward rates, in the limit of high pressure, with any complex in a steady state. An error of 10 kJ/mol changes one eightfold at 300 °C. The shared entropies' error can be tenfold too, and isn't in the spread."}, "known_errors": ["Against measurements on small molecules, ωB97M-V missed three of our five marks. Its reaction enthalpies are off by 7 kJ/mol on average (8%) in 27 cases with no transition metal, which passed, and by 20 (24%) in 14 with one, which missed. Its 16 rates of abstraction are off threefold on average, which passed. Its 12 other rates are off twentyfold, and their changes between like cases by 106%, which missed. The worst are its only two of transition metals: Ti(NMe2)4 with NH3 is ten million times too slow, for no known reason, and Fe(CO)4 with H2, which changes spin, 20,000 times too fast. Its 20 activation energies are off by 7 kJ/mol (42%), which missed. In that order CCSD(T), which lacks that Ti case, is off by 6%, 16%, elevenfold, eightfold and 21%. Four more cases have no calculated rate. Nearly all the rates are of silanes and germanes, and none is of Mo, W, Ru, Rh or Ir, nor of an exchange between centres, a silylation, an addition to an oxo or a transfer of O.", "In 47 random cases with a rate, most of them small, a separate search from other random starts gave one over ten times higher in 1 (2%), by 300,000 times, and over ten times lower in 2.", "DFT refines only the potential's lowest saddle for a stage, unless that fails. "], "molecules": {"MoI4": {"spin": "triplet", "other_spins_over_it_kJ_mol": {"singlet, as one determinant that mixes spins (⟨S²⟩ is 1.01 in ωB97M-V), so the pure spin's gap can be twice this": {"ωB97M-V": 33.4, "PW6B95-D3(BJ)": 30.6, "PBE0-D3(BJ)": 33.5, "r²SCAN-D4": 39.8}}, "charges_e": ["Mo +0.34"], "dipole_D": 0.0, "symmetry_number": 12}, "NH3": {"spin": "singlet", "reacting_bonds": ["N–H 1.01 Å, order 1.00"], "charges_e": ["N -0.33"], "dipole_D": 1.7, "symmetry_number": 3}, "MoH(NH2)I4": {"spin": "singlet", "reacting_bonds": ["Mo–N 1.87 Å, order 1.45", "Mo–H 1.67 Å, order 0.68"], "charges_e": ["Mo +0.46"], "dipole_D": 1.79, "symmetry_number": 1}}, "the_parted_bond_in_the_product": "N–H 3.15 Å, order 0.00", "reaction_enthalpy_at_298_K_kJ_mol": {"ωB97M-V": 110.0, "PW6B95-D3(BJ)": 91.4, "PBE0-D3(BJ)": 87.3, "r²SCAN-D4": 74.1, "CCSD(T)": 76.2, "range": "35.9 kJ/mol, 41% of their mean size", "signs": "agree"}, "of_which_zero_point_kJ_mol": 1.0, "reaction_entropy_at_298_K_J_mol_K": -151.1, "ωB97M-V_reaction_free_energy_at_1_bar_kJ_mol": {"100 °C": 166.2, "200 °C": 180.8, "300 °C": 195.2, "400 °C": 209.3}, "paths": [{"whole_spin": "singlet", "tries": 192, "path": "The lowest found. A lower one may exist.", "stages": [{"saddle_between": "the reactants' complex and the product, by descents in DFT", "imaginary_mode_cm-1": "1177i", "enthalpy_over_the_free_reactants_at_298_K_kJ_mol": {"ωB97M-V": 168.0, "PW6B95-D3(BJ)": 152.4, "PBE0-D3(BJ)": 149.3, "r²SCAN-D4": 144.0, "CCSD(T)": 135.0, "range": "33.0 kJ/mol, 22% of their mean size", "signs": "agree"}, "of_which_zero_point_kJ_mol": -0.5, "entropy_at_298_K_J_mol_K": -152.0, "parting": ["N–H 1.44 Å, order 0.29"], "forming": ["Mo–N 2.00 Å, order 0.97", "Mo–H 1.66 Å, order 0.57"], "charge_on_the_first_reactants_atoms_e": -0.04, "structure_Å": "Mo 0.00 0.00 0.00; I 2.43 -0.62 -0.16; I -0.61 -0.36 2.51; I -1.29 -2.17 -0.58; I -0.91 0.85 -2.34; N -0.26 1.91 0.52; H -0.28 2.13 1.51; H -0.52 2.69 -0.06; H 0.59 1.45 -0.55"}]}, {"whole_spin": "triplet", "tries": 192, "path": "The lowest found. A lower one may exist.", "stages": [{"saddle_between": "the reactants' complex and the product, by descents in DFT", "imaginary_mode_cm-1": "418i", "enthalpy_over_the_free_reactants_at_298_K_kJ_mol": {"ωB97M-V": 191.5, "PW6B95-D3(BJ)": 176.7, "PBE0-D3(BJ)": 169.9, "r²SCAN-D4": 160.5, "range": "31.0 kJ/mol, 18% of their mean size", "signs": "agree"}, "of_which_zero_point_kJ_mol": -6.8, "entropy_at_298_K_J_mol_K": -141.2, "parting": ["N–H 1.83 Å, order 0.11"], "forming": ["Mo–N 2.10 Å, order 0.64", "Mo–H 1.66 Å, order 0.75"], "charge_on_the_first_reactants_atoms_e": -0.11, "spin_on_them": 1.25, "structure_Å": "Mo 0.00 0.00 0.00; I 2.56 -0.38 0.15; I -0.49 -1.13 2.28; I -1.14 -1.84 -1.44; I -1.60 2.00 0.42; N 0.25 0.66 -1.98; H 0.78 1.41 -0.41; H 1.06 0.44 -2.55; H -0.41 1.27 -2.46"}], "lowest_complexes_found": [{"what": "the reactants' complex", "enthalpy_over_the_free_reactants_at_298_K_kJ_mol": {"ωB97M-V": -98.1, "PW6B95-D3(BJ)": -87.8, "PBE0-D3(BJ)": -93.9, "r²SCAN-D4": -83.8, "range": "14.3 kJ/mol, 16% of their mean size", "signs": "agree"}, "entropy_at_298_K_J_mol_K": -141.5, "parting": ["N–H 1.02 Å, order 0.96"], "forming": ["Mo–N 2.28 Å, order 0.43", "Mo–H 2.80 Å, order 0.00"], "charge_on_the_first_reactants_atoms_e": -0.21, "spin_on_them": 1.97}]}], "rates": {"whole_spin": "singlet", "°C": [100, 200, 300, 400], "log10_rate_constant_cm3_per_molecule_and_s": {"ωB97M-V": [-37.4, -32.4, -29.0, -26.6], "PW6B95-D3(BJ)": [-35.2, -30.6, -27.6, -25.4], "PBE0-D3(BJ)": [-34.8, -30.3, -27.3, -25.1], "r²SCAN-D4": [-34.0, -29.7, -26.8, -24.7], "CCSD(T)": [-32.8, -28.7, -26.0, -24.0], "range": [4.6, 3.7, 3.0, 2.6]}, "ωB97M-V_log10_chance_per_collision": [-28.1, -23.1, -19.8, -17.4], "ωB97M-V_limited_at_300_°C_by": "a saddle", "ωB97M-V_tunnelling_factor_at_the_highest_saddle": [2.7, 1.8, 1.5, 1.3]}, "doubts": ["A single product has to lose its energy in collisions, so at a reactor's low pressure the rate can be far lower, or the product may fall apart in another way.", "Some of these results are doubtful; see the notes after them."], "notes_on_the_results": {"doubts": ["The rate is the singlet path's, which the reactants in their lowest spins can reach only by a change of spin. That crossing wasn't calculated, and can make it far slower.", "The triplet path, which the reactants enter with no crossing, gives a log10 rate constant of -30.7 at 300 °C in ωB97M-V, which is what would remain if they never crossed on the way in.", "The product's values are for its lowest isomer, whose new ligands are 126° apart. The path may end in a higher isomer that has them side by side, and no way between the two was sought."]}, "run_times": ["search over shapes, conformers and spins, with the learned potential OrbMol-v2, 3 runs (4 to 9 atoms): 12 to 40 s each on 4 vCPUs (AMD EPYC, Intel Xeon).", "ωB97X-D3(BJ) relaxations and vibrations, and single points in four functionals, in PySCF (5 atoms): 7,653 s on 16 vCPUs (AMD EPYC).", "ωB97X-D3(BJ) relaxations and vibrations, and single points in four functionals, in PySCF (4 atoms): 16 s on 4 vCPUs (AMD EPYC).", "ωB97X-D3(BJ) relaxations and vibrations, and single points in four functionals, in PySCF (9 atoms): 3,352 s on 8 vCPUs (AMD EPYC).", "search for a reaction's path, with the learned potential OrbMol-v2, 4 runs (9 atoms): 148 to 304 s each on 16 vCPUs (AMD EPYC).", "ωB97X-D3(BJ) saddle search and vibrations, and single points in four functionals, in PySCF, 2 runs (9 atoms): 3,756 to 4,210 s each on 8 vCPUs (AMD EPYC).", "CCSD(T) in a triple-zeta basis, and MP2 in that and a quadruple-zeta one, in PySCF, 3 runs (5 to 9 atoms): 4,343 to 5,067 s each on 32 vCPUs (AMD EPYC).", "ωB97X-D3(BJ) relaxation of a complex, its vibrations, and single points in four functionals, in PySCF (9 atoms): 2,526 s on 8 vCPUs (AMD EPYC).", "CCSD(T) in a triple-zeta basis, and MP2 in that and a quadruple-zeta one, in PySCF (4 atoms): 8 s on 4 vCPUs (AMD EPYC)."]}